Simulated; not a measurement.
{"material": "amorphous Sr₆₀Si₃₅Al₅ oxynitride with 16% N", "family": "silicate, aluminate and oxynitride glasses", "design": {"Al": 5, "Mg": 0, "Sr": 60, "La": 0, "Y": 0, "Sc": 0, "Ta": 0, "Ti": 0, "nitrogen": 16}, "nominal_atomic_percent": {"Sr": 26.39, "Si": 15.4, "Al": 2.2, "O": 47.05, "N": 8.96}, "method": "One small cell of this glass, which a learned potential quenched from the melt. r²SCAN in the DFT code relaxed the atoms without spin, in a cell whose volume the potential had set, and HSE06 was run on the result. A gap lies between a cell's highest filled and lowest empty levels at Γ, so tail and defect states count. The formation energy is from the elements' crystals and O₂ and N₂ molecules, with no correction. The quench is many orders of magnitude faster than any real melt's, and the glass has no hydrogen or pores, so a deposited film may be denser or lighter. This composition may crystallise, unmix or lose nitrogen when it is really melted.", "check_against_measurements": "None of these values has been checked against measurements.", "atoms_in_the_cell": {"Al": 2, "N": 8, "O": 39, "Si": 13, "Sr": 22}, "shows_crystalline_order": false, "formation_energy_ev_per_atom": -2.809, "r2scan_gap_ev": 2.646, "hse06_gap_ev": 3.491, "relaxation": {"converged": true, "steps": 7, "energy_change_ev": -0.129, "largest_force_left_ev_per_angstrom": 0.038}, "structure_from_the_learned_potential": {"cubic_cell_side_angstrom": 10.96, "positions_angstrom": {"Al": [[2.21, 0.01, 9.032], [1.004, 9.507, 6.324]], "N": [[3.739, 0.758, 6.136], [1.581, 8.217, 5.099], [1.104, 0.216, 5.308], [2.991, 6.806, 7.208], [1.854, 9.408, 8.041], [1.115, 10.505, 2.463], [5.055, 3.871, 10.83], [0.55, 5.762, 6.06]], "O": [[1.495, 8.301, 0.895], [10.754, 4.572, 1.322], [8.248, 2.404, 5.163], [3.603, 7.738, 9.529], [2.932, 5.822, 4.707], [5.29, 9.726, 5.143], [7.405, 9.348, 2.73], [2.257, 3.863, 10.328], [6.41, 4.164, 4.18], [9.909, 3.909, 7.127], [6.228, 0.176, 7.156], [10.914, 5.67, 8.816], [8.403, 7.841, 9.363], [5.235, 7.682, 3.085], [7.483, 5.387, 8.844], [9.44, 1.84, 10.787], [7.113, 1.895, 2.863], [4.902, 10.224, 2.181], [3.196, 2.895, 1.723], [10.117, 9.56, 0.66], [8.871, 4.021, 3.203], [4.43, 9.208, 7.478], [10.256, 9.508, 6.739], [9.9, 6.507, 2.889], [1.308, 10.678, 10.629], [6.045, 8.318, 0.682], [1.923, 2.776, 5.783], [4.778, 3.95, 7.257], [9.047, 6.466, 7.033], [8.852, 10.926, 8.912], [3.254, 5.542, 1.174], [10.838, 1.757, 3.23], [8.218, 5.446, 1.088], [3.83, 0.254, 9.664], [6.59, 7.397, 7.462], [1.569, 1.252, 7.872], [7.011, 0.661, 10.653], [7.84, 2.39, 8.726], [9.722, 10.48, 4.029]], "Si": [[8.292, 1.218, 9.781], [7.61, 3.116, 3.819], [9.449, 5.141, 2.114], [0.736, 9.765, 1.005], [3.48, 4.008, 0.511], [7.897, 6.816, 8.21], [10.402, 5.476, 7.276], [0.223, 0.241, 3.761], [4.857, 10.524, 6.51], [1.983, 6.683, 5.813], [3.135, 8.271, 8.044], [5.906, 8.909, 2.239], [2.133, 1.225, 6.256]], "Sr": [[8.837, 0.427, 1.774], [6.564, 9.572, 9.061], [9.774, 1.077, 6.995], [1.629, 6.601, 2.772], [1.661, 6.306, 10.399], [5.308, 1.598, 1.222], [0.933, 2.235, 1.012], [10.822, 3.615, 4.753], [9.814, 7.967, 4.902], [9.182, 4.194, 10.061], [4.068, 3.58, 4.917], [5.044, 5.686, 8.983], [5.762, 5.607, 1.773], [5.254, 2.03, 8.747], [2.131, 4.069, 7.836], [3.144, 10.035, 3.929], [5.044, 7.312, 5.53], [3.683, 9.336, 0.273], [10.406, 9.158, 9.096], [7.347, 3.954, 6.855], [7.337, 10.953, 4.689], [8.483, 7.868, 0.952]]}}, "structure_relaxed_by_dft": {"cubic_cell_side_angstrom": 10.96, "positions_angstrom": {"Al": [[2.209, 10.951, 9.018], [1.025, 9.495, 6.316]], "N": [[3.713, 0.732, 6.122], [1.621, 8.205, 5.098], [1.069, 0.214, 5.313], [2.994, 6.79, 7.234], [1.861, 9.392, 8.028], [1.072, 10.601, 2.419], [5.068, 3.866, 10.88], [0.551, 5.787, 6.079]], "O": [[1.496, 8.314, 0.925], [10.742, 4.541, 1.337], [8.286, 2.379, 5.177], [3.655, 7.774, 9.532], [2.923, 5.782, 4.741], [5.283, 9.747, 5.11], [7.386, 9.364, 2.701], [2.309, 3.934, 10.273], [6.417, 4.111, 4.232], [9.93, 3.932, 7.169], [6.213, 0.181, 7.142], [10.902, 5.737, 8.838], [8.379, 7.837, 9.349], [5.224, 7.702, 3.091], [7.475, 5.386, 8.828], [9.443, 1.835, 10.789], [7.133, 1.889, 2.881], [4.889, 10.234, 2.163], [3.167, 2.862, 1.671], [10.105, 9.541, 0.653], [8.87, 4.027, 3.227], [4.45, 9.194, 7.446], [10.275, 9.481, 6.731], [9.942, 6.481, 2.923], [1.298, 10.651, 10.605], [6.032, 8.317, 0.679], [1.923, 2.773, 5.786], [4.789, 3.924, 7.275], [9.049, 6.475, 7.032], [8.876, 10.932, 8.895], [3.232, 5.526, 1.196], [10.8, 1.791, 3.28], [8.227, 5.472, 1.124], [3.821, 0.262, 9.652], [6.602, 7.396, 7.418], [1.561, 1.246, 7.865], [7.016, 0.663, 10.618], [7.852, 2.394, 8.727], [9.714, 10.467, 4.027]], "Si": [[8.308, 1.221, 9.769], [7.634, 3.098, 3.846], [9.459, 5.139, 2.134], [0.719, 9.778, 0.996], [3.489, 4.006, 0.503], [7.886, 6.813, 8.195], [10.41, 5.5, 7.3], [0.189, 0.27, 3.769], [4.859, 10.517, 6.488], [1.996, 6.68, 5.831], [3.156, 8.274, 8.047], [5.885, 8.921, 2.225], [2.115, 1.219, 6.247]], "Sr": [[8.827, 0.413, 1.76], [6.546, 9.56, 9.043], [9.797, 1.017, 6.94], [1.658, 6.59, 2.792], [1.685, 6.343, 10.387], [5.309, 1.627, 1.217], [0.908, 2.21, 1.045], [10.823, 3.651, 4.781], [9.868, 7.928, 4.931], [9.167, 4.2, 10.078], [4.084, 3.572, 4.978], [5.032, 5.674, 8.964], [5.738, 5.623, 1.749], [5.244, 2.027, 8.775], [2.111, 4.055, 7.833], [3.128, 10.076, 3.919], [5.026, 7.344, 5.522], [3.662, 9.385, 0.258], [10.414, 9.112, 9.074], [7.358, 3.905, 6.864], [7.318, 10.94, 4.653], [8.472, 7.873, 0.944]]}}, "run_times": ["a learned potential's quench at 7 K/ps in LAMMPS, 4 melts to a run, 4 runs (398 to 400 atoms): 2,754 to 3,419 s each on 4 vCPUs (AMD EPYC).", "a learned potential's quench of 6 small cells in LAMMPS (80 atoms): 174 s on 4 vCPUs (AMD EPYC).", "r²SCAN relaxation, 6 runs (79 to 84 atoms): 22 to 82 s each on 16 vCPUs (AMD EPYC, Intel Xeon).", "r²SCAN single point, 6 runs (79 to 84 atoms): 11 to 35 s each on 16 vCPUs (Intel Xeon).", "HSE06 single point, 6 runs (79 to 84 atoms): 25 to 48 s each on 16 vCPUs (Intel Xeon)."]}